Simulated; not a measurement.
{"film": "amorphous In–Si oxide (In:Si = 5:1)", "defect": "one H in an oxygen vacancy", "series": "Single H atoms in oxygen vacancies in amorphous In–Si oxide (In:Si = 5:1), from site to site", "method": "Plane-wave PAW DFT in our DFT code, at the one k-point (¼, ¼, ¼) and at the film's own fixed lattice. r²SCAN found the structures, with the middle of a smooth cutoff at 330 eV in the searches and then at 540 eV. HSE06, DD-PBE0 and HISS are single points at those structures, at 510 eV. DD-PBE0 has 1/ε∞ = 0.274 of exact exchange, by the film's calculated ε∞, and HISS is a double range-separated hybrid. An even number of electrons was relaxed without spin, and then tested for a lower magnetic state in r²SCAN, but in the hybrids only at saddles with a narrow gap. \"HSE06, relaxed\" is no single point, but has each structure converged again in HSE06. At each charge DFT relaxed starting structures about the site, and for a full shell that stayed there a learned potential proposed more. The lowest form at the site was taken, which needn't be the lowest in the cell. Where hops were searched, it then settled, step by step, into any lower minimum that it reaches with its electrons kept, either over less than 0.2 eV or, if that minimum is no hop away, by a way no higher than its lowest hop. Values are for the settled form unless they say otherwise. Only forms with the H on metal were searched, and a hydroxyl beside trapped electrons may lie lower, as one did by 1.1 eV in r²SCAN in a cell of amorphous SnO₂. Further electrons count as the defect's if a metal within 4.2 Å of the H has a good share of them, so their trap may be a new bond beside it. Some starts at −1 moved metals, an O or the H by 1 to 3 Å to make room for one, and how fast such a form arises is unknown. The learned potential followed up only the first round of those starts, and only where that gave a new or lower form. A hop moves an O or H by over 1.5 Å to another site, or changes what an H is bonded to. It keeps any trapped electrons at every minimum and saddle on its way, and in r²SCAN has a barrier back of at least 0.15 eV. Its barrier is r²SCAN's highest saddle over the start, with no zero-point energy or correction for images. Where it has several, those within 0.1 eV of that one were tested too, and some lower ones, as where its prefactor is large. Its rate adds the waiting time over any of them that lengthens the wait by a quarter or more in some method. An untested one may still be the slowest. A rate is along that one way, and counts no time in any minimum but the start. A hop's end may fall further. A single hop may be undone, so these aren't the activation energies of diffusion. Climbing-image nudged elastic bands (NEBs) ran towards the likeliest neighbouring minima. A saddle was sought at each hump, and any that converged was relaxed down both sides, until saddles, or NEBs with no hump, joined the two ends, or a few rounds had run. The lowest hops found are given, with each sort of end in turn. Rates are from harmonic transition-state theory with quantum modes and no thermal expansion, times Skodje and Truhlar's tunnelling factor for a parabolic barrier. A prefactor is one saddle's rate divided by exp(−barrier/kT), so it includes the zero-point energy, which the barrier leaves out. Every method's rate has r²SCAN's prefactor, in which any other mode within 15 cm⁻¹ of zero counts as 15. The modes are the whole cell's, at the lower cutoff. Structures and charges are r²SCAN's. A metal counts as bonded to O and to H within 2.65 and 2.45 Å for In and 2.15 and 1.95 Å for Si. A bond to O is broken or made if it passes that by 0.15 Å on both sides. Coordinates are in Å from the O, the vacant site, the H or the middle of two H.", "film's_making": "The film is modelled by 6 cubic and periodic cells of 155 atoms, with no surface and no hydrogen of their own. They're fully oxidised (In at +3, Si at +4), so no cation dopes them, and they have no carriers. A learned potential cooled each from a melt, at 30 K/ps from 1,900 to 700 K, at no pressure. Its cations began mixed at random, and cells so small can't show whether they would separate. r²SCAN relaxed the cells to zero pressure, though a cube keeps a shear stress, mostly of 1 to 2 GPa, and aged them: it put a vacancy (neutral, and +2) or a proton at each O, or a hydride beside each metal atom, relaxed, undid that and relaxed again, and kept forms that were over 0.04 eV lower with no O–O or metal–metal bond. A wider search can still find lower ones. A sputtered or ALD film isn't made so, and its structure may differ.", "known_errors": "A random sample of defects was repeated, across some tens of amorphous oxides of In or Sn with various other cations. At the same structures, 55 r²SCAN barriers differed in VASP by 0.04 eV (root mean square; 5% of their mean). Against the RPA at the same structures, 227 barriers differed by 14% of their mean in r²SCAN, 8% in HSE06, 7% in DD-PBE0 and 18% in HISS (root mean squares). On average r²SCAN's were 7% lower, and HISS's 7% higher. The following tests are of the same methods in amorphous In–Ga–Zn oxides, and not in this film. At 34 sites r²SCAN's search was repeated with twice the effort and another seed. Of their 50 lowest barriers, 37 stayed within 0.05 eV. The rest moved by a median of 24%, and three several-fold, mostly as the defect began in another form. At the full cutoff and with opposite finite differences, 12 hops' r²SCAN prefactors moved by 0.08 of a decade (root mean square; 20%), but the harmonic approximation itself wasn't tested. Converged again in cells eight times as large, in r²SCAN at the lower cutoff, 61 barriers moved by 0.10 eV (root mean square; 12% of their mean), and most where the defect rearranges the film widely. Nine more had saddles whose filled level lay over r²SCAN's conduction edge or within 0.3 eV of it, and at least four of those ionised. Even with their electrons kept at the defect, the nine fell by 25% on average (17% in HSE06 at those structures), and two by over 75%.", "lab_check": "Nothing that this method gives for defects in this film has been checked against measurements. Against six measured amorphous oxides with Sn or Mg, HSE06's gaps were on average 31% too narrow, and HISS's and DD-PBE0's 12 and 15% off (root mean squares). What follows is of the same method in oxides of In, Ga and Zn alone. We found no measured barrier or rate that is known to be this defect's, so these values are unchecked. Models of films' anneals and transistors' drift that were built on like calculations have missed their tests against measurements.", "cell": {"atoms": "In50 Si10 O95", "side_Å": 12.83, "film's_density_g/cm³": 6.14}, "site": "cell 3, site 75 (In4), an O that was chosen at random, apart from its cell's others", "charges": [{"charge": "+1", "start": {"vacant_O_site_in_the_perfect_film": {"its_metals_(and_how_many_O_each_has)": "In at 2.12 Å (5 O), In at 2.20 Å (5 O), In at 2.21 Å (6 O), In at 2.23 Å (5 O)", "Bader_charge_e": -1.29, "electron's_potential_energy_over_the_mean_at_O_eV": -0.1}, "hydrogen_is": "H on metal", "hydrogen": [{"nearest_O_Å": 2.649, "its_metals": "In at 1.84 Å (4 O), In at 2.23 Å (5 O)", "Bader_charge_e": -0.46}]}, "search": "48 relaxations at neighbouring places, 23 NEBs and 30 saddles", "ionising": "It can give electrons to the conduction band, as it becomes a hydroxyl. In r²SCAN the lowest such way found has its top 1.32 eV over the start. That is only an upper bound, and has no rate, since the band lies well over its true edge at this k-point.", "hops": [{"hop": "from H on metal to a hydroxyl", "saddles_on_the_way": 1, "H_moves_Å": [2.69], "film's_change": {"furthest_move": "O by 0.89 Å", "move_over_0.5_Å": "7 O", "bonds_broken": "3 In–O", "bonds_made": "3 In–O"}, "saddle": {"its_unstable_mode_moves_most": "H", "hydrogen": [{"nearest_O_Å": 1.796, "its_metals": "In at 1.72 Å (3 O)", "Bader_charge_e": -0.15}], "atoms_within_3.5_Å_of_the_moving_H_xyz": "H 0.00 0.00 0.00; In 1.15 1.18 -0.51; O -1.41 -0.99 -0.51; In -0.29 -2.51 0.23; O 0.50 -2.00 2.09; O -1.65 0.25 2.42; In -0.51 1.99 2.11; O 0.75 2.96 0.69; O -1.49 2.65 -0.86; O 0.52 -2.61 -1.72; In -3.06 -0.77 0.65; O 2.54 -0.49 -2.12; O 1.65 1.49 2.63; O 1.34 2.21 -2.28", "imaginary_wavenumber_cm⁻¹": 399}, "end": {"hydrogen_is": "a hydroxyl", "hydrogen": [{"nearest_O_Å": 0.981, "next_O_Å": 2.84, "between_those_O_Å": 3.06, "nearest_O's_metals": "In at 2.09 Å (6 O), In at 2.11 Å (4 O)", "Bader_charge_e": 0.52}], "trapped_electrons": {"of_the_highest_filled_level": "In with 3 O has 30% (and gains 0.96 e)"}}, "end_over_the_start_eV": {"r²SCAN": -0.5, "HSE06": -0.65, "DD-PBE0": -0.64, "HISS": -0.6, "HSE06, relaxed": -0.62}, "barrier_eV": {"r²SCAN": 0.58, "HSE06": 0.52, "DD-PBE0": 0.52, "HISS": 0.54, "HSE06, relaxed": 0.54}, "barrier's_range_across_methods": {"eV": 0.06, "percent_of_their_mean": 12}, "zero-point_change_eV": -0.02, "rates": {"100 °C": {"prefactor_THz": 3.5, "log10_of_the_rate_per_second": {"r²SCAN": 4.7, "HSE06": 5.6, "DD-PBE0": 5.5, "HISS": 5.3, "HSE06, relaxed": 5.2}, "range_in_decades": 0.9, "H's_rate_over_D's": 1.5}, "250 °C": {"prefactor_THz": 3.3, "log10_of_the_rate_per_second": {"r²SCAN": 6.9, "HSE06": 7.5, "DD-PBE0": 7.5, "HISS": 7.4, "HSE06, relaxed": 7.3}, "range_in_decades": 0.6, "H's_rate_over_D's": 1.4}, "400 °C": {"prefactor_THz": 3.3, "log10_of_the_rate_per_second": {"r²SCAN": 8.2, "HSE06": 8.7, "DD-PBE0": 8.6, "HISS": 8.5, "HSE06, relaxed": 8.5}, "range_in_decades": 0.5, "H's_rate_over_D's": 1.3}}}, {"hop": "from H on metal to a hydroxyl", "saddles_on_the_way": 1, "H_moves_Å": [1.98], "film's_change": {"furthest_move": "In by 0.38 Å", "bonds_made": "1 In–O"}, "saddle": {"its_unstable_mode_moves_most": "H", "hydrogen": [{"nearest_O_Å": 1.447, "next_O_Å": 2.57, "between_those_O_Å": 2.9, "nearest_O's_metals": "In at 2.12 Å (4 O), In at 2.18 Å (5 O), In at 2.25 Å (5 O)", "its_metals": "In at 1.94 Å (4 O), In at 2.42 Å (5 O)", "Bader_charge_e": -0.05}], "atoms_within_3.5_Å_of_the_moving_H_xyz": "H 0.00 0.00 0.00; O -0.55 -1.07 -0.81; In -0.40 1.82 0.52; In -1.67 -1.35 1.13; O -2.41 0.54 0.72; In 2.53 0.61 0.32; In 1.32 -1.50 -1.71; O 1.97 0.48 -1.69; O -0.41 2.56 -1.40; In -1.82 -0.63 -2.52; O 1.83 2.62 0.72; O -0.83 -0.95 3.03; O 2.82 -1.67 -0.30; In 0.87 1.79 -2.88", "imaginary_wavenumber_cm⁻¹": 1221}, "end": {"hydrogen_is": "a hydroxyl", "hydrogen": [{"nearest_O_Å": 0.979, "next_O_Å": 2.49, "between_those_O_Å": 2.93, "nearest_O's_metals": "In at 2.20 Å (5 O), In at 2.20 Å (4 O), In at 2.53 Å (5 O)", "Bader_charge_e": 0.52}], "trapped_electrons": {"of_the_highest_filled_level": "In with 4 O has 22% (and gains 0.75 e), In with 5 O has 5% (and gains 0.17 e)", "closest_of_those_metals": "In–In at 3.11 Å, against 3.25 in the perfect film"}}, "end_over_the_start_eV": {"r²SCAN": 0.22, "HSE06": 0.2, "DD-PBE0": 0.25, "HISS": 0.47, "HSE06, relaxed": 0.19}, "barrier_eV": {"r²SCAN": 1.02, "HSE06": 1.11, "DD-PBE0": 1.16, "HISS": 1.38, "HSE06, relaxed": 1.1}, "barrier's_range_across_methods": {"eV": 0.36, "percent_of_their_mean": 31}, "zero-point_change_eV": -0.07, "rates": {"100 °C": {"prefactor_THz": 200.0, "log10_of_the_rate_per_second": {"r²SCAN": 0.5, "HSE06": -0.7, "DD-PBE0": -1.4, "HISS": -4.4, "HSE06, relaxed": -0.6}, "range_in_decades": 4.8, "H's_rate_over_D's": 3.2}, "250 °C": {"prefactor_THz": 74.0, "log10_of_the_rate_per_second": {"r²SCAN": 4.0, "HSE06": 3.2, "DD-PBE0": 2.7, "HISS": 0.6, "HSE06, relaxed": 3.3}, "range_in_decades": 3.4, "H's_rate_over_D's": 2.0}, "400 °C": {"prefactor_THz": 52.0, "log10_of_the_rate_per_second": {"r²SCAN": 6.0, "HSE06": 5.4, "DD-PBE0": 5.0, "HISS": 3.4, "HSE06, relaxed": 5.5}, "range_in_decades": 2.7, "H's_rate_over_D's": 1.7}}}, {"hop": "H moves among the metals", "saddles_on_the_way": 1, "H_moves_Å": [4.47], "film's_change": {"furthest_move": "In by 0.70 Å", "move_over_0.5_Å": "2 In", "bonds_made": "4 In–O"}, "saddle": {"its_unstable_mode_moves_most": "H", "hydrogen": [{"nearest_O_Å": 2.494, "its_metals": "In at 1.82 Å (4 O)", "Bader_charge_e": -0.41}], "imaginary_wavenumber_cm⁻¹": 161}, "end": {"hydrogen_is": "H on metal", "hydrogen": [{"nearest_O_Å": 2.644, "its_metals": "In at 1.95 Å (4 O), In at 2.09 Å (5 O)", "Bader_charge_e": -0.45}]}, "end_over_the_start_eV": {"r²SCAN": 1.06, "HSE06": 1.18, "DD-PBE0": 1.21, "HISS": 1.32, "HSE06, relaxed": 1.09}, "barrier_eV": {"r²SCAN": 1.27, "HSE06": 1.2, "DD-PBE0": 1.2, "HSE06, relaxed": 1.18}, "barrier's_range_across_methods": {"eV": 0.09, "percent_of_their_mean": 8}, "zero-point_change_eV": 0.01, "rates": {"100 °C": {"prefactor_THz": 4.0, "log10_of_the_rate_per_second": {"r²SCAN": -4.5, "HSE06": -3.6, "DD-PBE0": -3.6, "HISS": -3.5, "HSE06, relaxed": -3.3}, "range_in_decades": 1.2, "H's_rate_over_D's": 1.3}, "250 °C": {"prefactor_THz": 4.4, "log10_of_the_rate_per_second": {"r²SCAN": 0.4, "HSE06": 1.1, "DD-PBE0": 1.1, "HISS": 1.1, "HSE06, relaxed": 1.3}, "range_in_decades": 0.9, "H's_rate_over_D's": 1.2}, "400 °C": {"prefactor_THz": 4.5, "log10_of_the_rate_per_second": {"r²SCAN": 3.2, "HSE06": 3.7, "DD-PBE0": 3.7, "HISS": 3.7, "HSE06, relaxed": 3.8}, "range_in_decades": 0.7, "H's_rate_over_D's": 1.2}}, "notes": ["In HSE06, DD-PBE0 and HISS there is little or no barrier back, so the end wouldn't last."]}]}], "note_on_the_runs": "A run of rough relaxations has up to four, with the time of all and the steps of the longest.", "run_times": ["rough r²SCAN relaxations of a search, in our DFT code, 14 runs (155 atoms): 421 to 2,091 s each on 4 vCPUs (AMD EPYC, Intel Xeon).", "rough r²SCAN bands, with their saddles and descents, in our DFT code, 23 runs (155 atoms): 209 to 10,989 s each on 4 vCPUs (AMD EPYC, Intel Xeon).", "r²SCAN saddle search and single point, in our DFT code, 4 runs (155 atoms): 237 to 373 s each on 8 vCPUs (AMD EPYC, Intel Xeon).", "single points in HSE06, DD-PBE0, HISS, with the search for lower states, in our DFT code, 6 runs (155 atoms): 39 to 54 s each on one H100.", "HSE06 saddle search and single point, in our DFT code, 3 runs (155 atoms): 33 to 39 s each on one H100.", "r²SCAN relaxation and single point, in our DFT code, 3 runs (155 atoms): 271 to 451 s each on 8 vCPUs (Intel Xeon).", "HSE06 relaxation and single point, in our DFT code, 3 runs (155 atoms): 22 to 33 s each on one H100.", "the whole cell's rough r²SCAN force constants, by finite differences, in our DFT code, 4 runs (155 atoms): 135 to 150 s each on one H100."]}